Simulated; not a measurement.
{"formula": "RaIn2F8", "space_group": "C2/m", "property": "Bader charges", "method": {"name": "r²SCAN, with Bader's analysis of the density", "program": "our DFT code", "known_error": "In our tests on over 100 crystals, our DFT code's and VASP's mean charges of an element differed by 0.01 e in the median, and by about 0.3 e at most, in perchlorates, where our DFT code's match a calculation with all the electrons."}, "notes": ["A Bader charge is not an oxidation state: in a salt it's usually smaller, and in an alloy it also counts how the atoms share the space.", "Our own script averages the atoms' charges, and gives any maximum of the density on a bond between two like atoms of a non-metal or metalloid to those atoms.", "The values leave out spin–orbit coupling.", "The remaining notes are on the crystal's structure and ground state.", "Nearly all the compounds of Ra from which the hull is built are copies of like elements' compounds, so a missing competing phase is likelier than usual.", "The gap of a halide in r²SCAN is typically 25 to 35% too narrow, by our tests."], "structure": {"cell": {"a": 6.756, "b": 10.429, "c": 4.202, "beta": 97.73}, "sites": [["Ra", "2a", 0, 0, 0], ["In", "4h", 0, 0.3268, 0.5], ["F", "4g", 0, 0.2696, 0], ["F", "4i", 0.4031, 0, 0.234], ["F", "8j", 0.1883, 0.1439, 0.5557]], "relaxed_in": "r²SCAN", "starting_structure": "a guess, made by putting other elements into another crystal's structure, with its cell estimated from like compounds, by learned potentials and a fit to DFT's volumes"}, "values": {"mean_charges_e": {"Ra": 1.79, "In": 2.23, "F": -0.78}, "mean_basin_volumes_Å3": {"Ra": 24.9, "In": 10.7, "F": 12.6}}, "ground_state": {"method": "r²SCAN", "program": "our DFT code", "energy_above_hull_meV_per_atom": 2, "magnetic_order": "none"}, "run_times": {"this_property": ["Our DFT code, r²SCAN single point with Bader charges (11 atoms, 288 k-points): 57 s on 4 vCPUs (Intel Xeon)."]}}